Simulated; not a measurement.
{"series": "Local modes of P_Se–v_Se in bulk 2H-WSe₂, by charge", "what_changes": "the charge", "about": "These values are gathered from the members' own records, and the series may have further members that aren't given here. A pair of members is compared in the methods that have both. The methods disagree on it if two put it in opposite orders, each by more than any stated margin, and it's otherwise too close to tell if one is within that margin. Signs are counted likewise. A percentage is null where the mean size is within the margin. Agreement between methods doesn't show that they're right.", "quantities": [{"quantity": "the harmonic wavenumber of the highest local vibrational mode of the defect's light atoms and their neighbours, in cm⁻¹", "methods_and_checks": ["Plane-wave PAW DFT in VASP, by finite displacements, in cells of 64 to 224 sites. Each method relaxes the defect itself, on one fixed lattice. A mode counts as local only outside the host's phonon bands, so a defect with none may still vibrate faster than one whose mode lies in a gap between them. Another method's value is for the mode that is highest in r²SCAN, though it may not be that method's own highest. It's r²SCAN's value times their ratio, which may be from a smaller cell or fewer k-points. A small v is a vacancy. For modes of heavier atoms, r²SCAN passed a check against 45 measured lines in semiconductors, with none in an oxide. It found no mode for one. Its harmonic values of the rest were 2.0% off on average and 9% at worst, and its changes between defects in one host were 8% off, with the right sign in 269 of the 270 that were over 3%. HSE06 was about 2% off, and PBEsol and RPBE 3 to 4% too low."], "members": [{"member": "-1", "note": "In r²SCAN it lies 21% above the host's phonon bands. The light atom with the largest share is P (88%), which is nearest to W at 2.41 Å and W at 2.42 Å.", "r²SCAN": 379.0, "HSE06": 382.0, "PBEsol": 367.0, "RPBE": 368.0}, {"member": "0", "note": "In r²SCAN it lies 26% above the host's phonon bands. The light atom with the largest share is P (83%), which is nearest to W at 2.35 Å and W at 2.35 Å.", "r²SCAN": 394.0, "HSE06": 401.0, "PBEsol": 377.0, "RPBE": 380.0}], "agreement": {"margin": 10.0, "all methods": {"on_each_member's_sign": {"agree": 2, "disagree": 0}, "on_each_pair's_order": {"agree": 0, "disagree": 0, "too_close_to_tell": 1}}, "HSE06 against r²SCAN": {"on_each_member's_sign": {"agree": 2, "disagree": 0}, "on_each_pair's_order": {"agree": 1, "disagree": 0}, "mean_difference": 5.0, "mean_absolute_difference_as_percent_of_the_mean_size": 1.3, "mean_absolute_difference_in_changes_between_members_as_percent_of_their_mean_size": 26.7}, "PBEsol against r²SCAN": {"on_each_member's_sign": {"agree": 2, "disagree": 0}, "on_each_pair's_order": {"agree": 0, "disagree": 0, "too_close_to_tell": 1}, "mean_difference": -14.5, "mean_absolute_difference_as_percent_of_the_mean_size": 3.8, "mean_absolute_difference_in_changes_between_members_as_percent_of_their_mean_size": 33.3}, "RPBE against r²SCAN": {"on_each_member's_sign": {"agree": 2, "disagree": 0}, "on_each_pair's_order": {"agree": 1, "disagree": 0}, "mean_difference": -12.5, "mean_absolute_difference_as_percent_of_the_mean_size": 3.2, "mean_absolute_difference_in_changes_between_members_as_percent_of_their_mean_size": 20.0}}}]}